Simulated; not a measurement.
{"formula": "BiO2", "space_group": "Pnna", "property": "surface energy and band edges", "of": {"face": "(1 0 0)", "termination": "2 O, with BiO2 at 0.31 Å beneath it as cut"}, "method": {"name": "r²SCAN on a slab, with HSE06 for the band edges that are marked so", "program": "dft"}, "notes": ["The cut breaks 13.0 Bi–O (2.14 to 2.34 Å) bonds per nm², for the two new faces together.", "The slab is bare and stoichiometric. A learned potential (PET-OMat) chose its cut and starting positions, from which r²SCAN relaxed it, with its middle held.", "The values leave out spin–orbit coupling.", "The remaining notes are on the crystal's structure and ground state.", "The gap in r²SCAN is typically 20 to 30% too narrow, by our tests."], "caution": "Some of these results are doubtful; see the notes after them.", "structure": {"cell": {"a": 5.805, "b": 12.079, "c": 5.096}, "sites": [["Bi", "4c", 0.25, 0, 0.2237], ["Bi", "4d", 0.6313, 0.25, 0.25], ["O", "8e", 0.0761, 0.0951, 0.9255], ["O", "8e", 0.1283, 0.6792, 0.0047]], "relaxed_in": "r²SCAN", "starting_structure": "a guess, made by putting other elements into another crystal's structure, and relaxing or resizing it with learned potentials", "slab": {"atoms": 144, "thickness_A": 17.4, "surface_cell": {"a": 10.19, "b": 12.08, "gamma": 90.0}}}, "values": {"surface_energy_J_per_m2": null, "ionisation_energy_eV": null, "electron_affinity_eV": null}, "ground_state": {"method": "r²SCAN", "program": "dft", "energy_above_hull_meV_per_atom": 1, "magnetic_order": "none"}, "notes_on_the_results": {"notes": ["Relaxing forms new O–O bonds of 1.30 Å, as in O₂ or its anion, but the run has none of the spin that those have. So its figures are unreliable, and none is given as a value."], "on_the_method": {"known_error": "None applies, since it gives no value."}}, "run_times": {"this_property": ["The learned potential PET-OMat, first guess at the structure, which DFT may not use (24 atoms): 8 s on 4 vCPUs (AMD EPYC).", "The learned potential PET-OMat, screening and relaxations of candidate slabs, 4 runs (at most 128 atoms): from 2.8 min (1 face) to 10 min (12 faces) on 16 vCPUs (AMD EPYC), summing to 20 min.", "r²SCAN relaxation in a fixed cell, 6 runs (cell with vacuum): from 9 s (24 atoms, 12 k-points, 7 steps) to 4.6 min (96 atoms, 4 k-points, 11 steps) on 16 vCPUs, summing to 13 min.", "r²SCAN single point, 10 runs: from 14 s (48 atoms, 16 k-points, cell with vacuum) to 2.0 min (144 atoms, 9 k-points, cell with vacuum) on 16 vCPUs, summing to 8.2 min.", "r²SCAN single point, 2 runs (24 atoms): 21 s (9 k-points, cell with vacuum) and 26 s (32 k-points) on 4 vCPUs (Intel Xeon).", "r²SCAN single point with band energies, 3 runs (cell with vacuum): from 37 s (48 atoms, 16 k-points, bands at 38 k-points) to 4.6 min (144 atoms, 9 k-points, bands at 14 k-points) on 16 vCPUs, summing to 6.8 min.", "r²SCAN single point with band energies, 2 runs (24 atoms, 24 k-points, bands at 1 k-point): 16 to 18 s each on 4 vCPUs (Intel Xeon).", "HSE06 single point with band energies (24 atoms, 24 k-points, bands at 2 k-points): 24 s on 16 vCPUs (AMD EPYC).", "HSE06 single point, 3 runs (cell with vacuum): from 22 s (24 atoms, 9 k-points) to 13 min (48 atoms, 8 k-points) on 16 vCPUs, summing to 26 min.", "Together these used 20 vCPU-hours.", "These runs were for 3 cuts of its faces together."]}}